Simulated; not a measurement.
{"material": "Fm-3m Na₂S(111) on F-43m GaP(111)B", "family": "junctions of semiconductors and insulators", "design": {"substrate": "GaP", "film": "Na2S", "fit": 1}, "method": "One abrupt interface between two stoichiometric slabs in vacuum, at 0 K, with the film strained to the substrate. Indices are on the axes of each space group's standard setting. Each crystal was relaxed beforehand in r²SCAN+rVV10 in VASP. The learned potential PET-MAD ranked its faces and endings, and with D3 chose the arrangement, and but for magnetic metals and some other magnets set the film's thinning and inner displacements and each slab's far face, which DFT holds as they are. r²SCAN+rVV10 in our DFT code (PAW, 480 eV, dipole correction) relaxed up to 6 Å on each side of the interface, and the same atoms of each slab alone, for up to three pairs of endings. The values are those of the pair with the highest work of separation less the cost of its two cuts, which is the potential's less what the bare slabs gain in DFT. Band edges are those of the unstrained bulk crystals in HSE06, plus any spin–orbit shift from r²SCAN in VASP, lined up by the atoms' potentials in each slab's middle, and followed to the interface along any field there.", "check_against_measurements": {"summary": "The valence offsets were compared with published measurements on 103 pairs, whatever face was measured, and the conduction offsets on 40, many of them derived from measured gaps. They were 0.91 and 0.93 eV off (root mean square). Half of the valence offsets were within 0.38 eV, but 19 missed by over 1 eV, and the worst by 3.9 eV. Sorted afterwards, those with a face that is said to be made neutral by a partly filled plane, or with a warning of a field, did no better than predicting no change, and those with a gap of over 6 eV were about 1.2 eV off. The work and the dipole are unchecked. About a fifth of the library was added after this comparison: most of its magnets, ordered alloys and semimetals, every crystal of over 24 atoms, and those with Pr, Nd or a noble gas.", "properties": {"valence offset": {"bar": "missed, with a mean error in a change of 0.92 eV, against a bar of 0.35 and 1.76 for predicting no change", "least_change_taken_as_resolved": "0.95 eV"}, "conduction offset": {"bar": "missed, with a mean error in a change of 0.70 eV, against a bar of 0.35 and 1.42 for predicting no change", "least_change_taken_as_resolved": "0.95 eV"}}}, "known_limit": "Our DFT code often warns that a k-mesh, which is shifted off Γ, lacks the crystal's symmetry. For 107 bulk crystals with that warning, the HSE06 gaps were within 0.1 eV of VASP's. Its effect on the slabs is untested.", "warnings": ["Nothing tests how far the two crystals would react in time, or whether this interface could be grown. Other faces, endings or oxygen contents can give very different values."], "caution": "Some of these results are doubtful; see the notes after them.", "substrate": {"formula": "GaP", "space_group": "F-43m", "lattice_lengths_A": [5.434, 5.434, 5.434], "face": "(111)B", "cells_in_the_ending": 4, "outer_planes_before_relaxing": "Ga, P₄ at 2.4 Å", "on_the_relaxed_bare_face": "each element's outermost atom lies at a depth of 0.0 Å for Ga and 0.9 Å for P", "hse06_gap_eV": 2.21, "r2scan_rvv10_gap_without_spin_orbit_coupling_eV": 1.79, "spin_orbit_coupling_included": true, "bare_ionisation_energy_eV": 5.19, "bare_electron_affinity_eV": 2.97}, "film": {"formula": "Na2S", "space_group": "Fm-3m", "lattice_lengths_A": [6.476, 6.476, 6.476], "face": "(111)", "cells_in_the_ending": 1, "outer_planes_before_relaxing": "Na, S at 0.9 Å, Na at 1.9 Å", "on_the_relaxed_bare_face": "each element's outermost atom lies at a depth of 0.0 Å for Na and 0.9 Å for S", "note": "The lattice lengths are the unstrained crystal's, and the bare levels the strained film's.", "hse06_gap_eV": 3.59, "r2scan_rvv10_gap_without_spin_orbit_coupling_eV": 3.07, "spin_orbit_coupling_included": false, "bare_ionisation_energy_eV": 4.3, "bare_electron_affinity_eV": 0.71}, "fit": "3 cells of Na₂S(111) on 4 of GaP(111)B, with [11-2] along [10-1], in 51.2 Å² and 109 atoms; the film is strained by −3.1% and −3.1% in the plane and +2.1% along its normal", "values": {"valence_offset_eV": -1.04, "conduction_offset_eV": 0.33, "work_of_separation_J_per_m2": 0.93, "shortest_distance_across_A": 2.21, "interface_dipole_eV": -1.93, "alignment": "straddling (type I), with the lower conduction edge in GaP and the higher valence edge in GaP"}, "standard_errors": {}, "definitions": {"valence_offset_eV": "The film's valence edge less the substrate's.", "conduction_offset_eV": "The film's conduction edge less the substrate's.", "work_of_separation_J_per_m2": "The energy to part the interface into two relaxed slabs, with the film still strained.", "shortest_distance_across_A": "The shortest distance between an atom of the substrate and one of the film.", "interface_dipole_eV": "How far joining raises the film's levels against the substrate's, from where a common vacuum level puts them."}, "search": ["the learned potential PET-MAD, with D3's dispersion, relaxed 32 placings of 2 pairs of endings, and has a work of separation of 1.03 J/m² for this one", "GaP(111)B is made neutral by a partly filled outer plane, and ends, before relaxing and in 4 cells of its face, in Ga, P₄ at 2.4 Å", "Na₂S ends, before relaxing and in one cell of its face, in Na, S at 0.9 Å, Na at 1.9 Å"], "other_endings": ["in the same DFT with GaP ending in P₃, Ga₄ at 0.8 Å, which ranks 0.71 J/m² behind: valence offset +0.43 eV, conduction offset +1.80 eV, dipole −1.77 eV and work of separation 0.35 J/m², with a bare ionisation energy of 6.50 eV for GaP and Na–P nearest across (its joined cell's furthest atom, of Ga, moved 0.47 Å; less sure, for next to no gap in the joined cell and states deep in a bare slab's gap)"], "bonding": "shortest distance across 2.21 Å (S–Ga, the film's atom first); contacts within 1.17 times their covalent radii and 0.7 Å of both atoms' shortest: S–Ga 2.0 per nm² at 2.21 Å, Na–P 5.9 per nm² at 2.99–3.01 Å", "structure": {"cell_A": [[7.685, 0.0, 0.0], [-3.843, 6.656, 0.0], [0.0, 0.0, 56.0]], "symbols": "Ga Ga Ga P P P P Ga Ga Ga Ga P P P P Ga Ga Ga Ga P P P P Ga Ga Ga Ga P P P P Ga Ga Ga Ga P P P P Ga Ga Ga Ga P P P P Ga Ga Ga Ga P P P P Ga Ga Ga Ga P P P P Ga Na S Na Na S Na Na S Na Na S Na Na S Na Na S Na Na S Na Na S Na Na S Na Na S Na Na S Na Na S Na Na S Na Na S Na Na S Na", "substrate_atoms": 64, "positions_from_the_learned_potential_A": [[0.14, 4.36, 6.93], [1.92, 1.27, 6.94], [3.71, 4.36, 6.93], [4.05, 2.1, 7.03], [1.92, 5.79, 7.04], [-0.21, 2.1, 7.04], [-1.92, 5.55, 7.1], [1.92, 5.56, 9.43], [3.85, 2.22, 9.43], [-1.92, 5.55, 9.52], [-0.01, 2.22, 9.43], [5.77, 3.32, 10.25], [7.68, 0.01, 10.25], [1.92, 3.33, 10.24], [3.85, 0.01, 10.25], [-0.0, 0.0, 12.6], [-1.92, 3.33, 12.6], [3.84, 0.0, 12.6], [1.92, 3.33, 12.6], [0.0, 4.44, 13.38], [1.92, 1.11, 13.38], [3.84, 4.44, 13.38], [5.76, 1.11, 13.38], [1.92, 1.11, 15.73], [-0.0, 4.44, 15.73], [5.76, 1.11, 15.73], [3.84, 4.44, 15.73], [1.92, 5.55, 16.52], [3.84, 2.22, 16.52], [-1.92, 5.55, 16.52], [0.0, 2.22, 16.52], [3.84, 2.22, 18.87], [1.92, 5.55, 18.87], [-0.0, 2.22, 18.87], [-1.92, 5.55, 18.87], [-0.0, 0.0, 19.66], [-1.92, 3.33, 19.66], [3.84, 0.0, 19.66], [1.92, 3.33, 19.66], [-1.92, 3.33, 22.01], [-0.0, 0.0, 22.01], [1.92, 3.33, 22.01], [3.84, 0.0, 22.01], [1.92, 1.11, 22.79], [-0.0, 4.44, 22.79], [5.76, 1.11, 22.79], [3.84, 4.44, 22.79], [-0.0, 4.41, 25.16], [1.89, 1.12, 25.15], [3.84, 4.44, 25.14], [5.79, 1.13, 25.16], [3.84, 2.21, 25.87], [1.92, 5.55, 25.86], [-0.0, 2.22, 26.11], [-1.92, 5.55, 25.87], [1.84, 5.59, 28.19], [3.85, 2.12, 28.18], [-1.85, 5.6, 28.19], [-0.0, 2.22, 28.59], [5.63, 3.41, 29.14], [3.83, 6.5, 29.14], [2.06, 3.4, 29.14], [-0.0, 6.65, 29.16], [3.84, 4.43, 30.52], [1.28, 4.49, 49.07], [2.56, 2.27, 48.14], [3.84, 0.05, 47.13], [2.55, 2.27, 45.3], [3.83, 0.05, 44.32], [1.27, 4.48, 43.34], [3.83, 0.05, 41.49], [1.27, 4.48, 40.5], [2.55, 2.27, 39.52], [1.27, 4.49, 37.67], [2.55, 2.29, 36.7], [3.82, 0.05, 35.74], [2.56, 2.28, 33.81], [3.83, 4.51, 32.72], [0.64, 4.52, 31.49], [1.28, 0.05, 49.07], [-1.28, 4.49, 48.14], [-0.0, 2.27, 47.13], [-1.29, 4.48, 45.3], [-0.01, 2.27, 44.32], [1.27, 0.05, 43.34], [-0.01, 2.27, 41.49], [1.27, 0.05, 40.5], [-1.29, 4.48, 39.52], [1.27, 0.05, 37.67], [-1.31, 4.47, 36.7], [-0.01, 2.27, 35.69], [-1.3, 4.44, 33.83], [3.83, 0.03, 33.05], [1.6, 0.47, 31.54], [5.12, 2.27, 49.07], [6.4, 0.05, 48.14], [3.84, 4.49, 47.13], [6.39, 0.05, 45.3], [3.83, 4.48, 44.32], [5.11, 2.27, 43.34], [3.83, 4.49, 41.49], [5.11, 2.27, 40.5], [6.39, 0.05, 39.52], [5.11, 2.27, 37.67], [6.41, 0.04, 36.71], [3.83, 4.48, 35.77], [6.4, 0.05, 33.87], [-0.01, 2.25, 32.92], [5.41, 1.57, 31.43]], "relaxed_positions_A": [[0.14, 4.36, 6.93], [1.92, 1.27, 6.94], [3.71, 4.36, 6.93], [4.05, 2.1, 7.03], [1.92, 5.79, 7.04], [-0.21, 2.1, 7.04], [-1.92, 5.55, 7.1], [1.92, 5.56, 9.43], [3.85, 2.22, 9.43], [-1.92, 5.55, 9.52], [-0.01, 2.22, 9.43], [5.77, 3.32, 10.25], [7.68, 0.01, 10.25], [1.92, 3.33, 10.24], [3.85, 0.01, 10.25], [0.0, 0.0, 12.6], [-1.92, 3.33, 12.6], [3.84, 0.0, 12.6], [1.92, 3.33, 12.6], [0.0, 4.44, 13.38], [1.92, 1.11, 13.38], [3.84, 4.44, 13.38], [5.76, 1.11, 13.38], [1.92, 1.11, 15.73], [0.0, 4.44, 15.73], [5.76, 1.11, 15.73], [3.84, 4.44, 15.73], [1.92, 5.55, 16.52], [3.84, 2.22, 16.52], [-1.92, 5.55, 16.52], [0.0, 2.22, 16.52], [3.84, 2.22, 18.87], [1.92, 5.55, 18.87], [0.0, 2.22, 18.87], [-1.92, 5.55, 18.87], [0.0, 0.0, 19.66], [-1.92, 3.33, 19.66], [3.84, 0.0, 19.66], [1.92, 3.33, 19.66], [-1.92, 3.33, 22.01], [0.0, 0.0, 22.01], [1.92, 3.33, 22.01], [3.84, 0.0, 22.01], [1.92, 1.11, 22.79], [0.0, 4.44, 22.79], [5.76, 1.11, 22.79], [3.84, 4.44, 22.79], [0.0, 4.41, 25.15], [1.89, 1.12, 25.15], [3.84, 4.44, 25.13], [5.79, 1.13, 25.15], [3.84, 2.21, 25.86], [1.92, 5.55, 25.86], [-0.0, 2.22, 26.11], [-1.92, 5.55, 25.87], [1.84, 5.59, 28.18], [3.85, 2.13, 28.18], [-1.85, 5.61, 28.18], [-0.0, 2.22, 28.6], [5.63, 3.41, 29.12], [3.83, 6.51, 29.12], [2.06, 3.4, 29.12], [0.0, 6.66, 29.18], [3.84, 4.44, 30.52], [1.28, 4.47, 49.14], [2.56, 2.26, 48.21], [3.84, 0.04, 47.2], [2.55, 2.25, 45.37], [3.83, 0.04, 44.39], [1.27, 4.47, 43.41], [3.83, 0.04, 41.56], [1.27, 4.47, 40.57], [2.55, 2.25, 39.59], [1.27, 4.47, 37.74], [2.55, 2.27, 36.75], [3.83, 0.03, 35.79], [2.55, 2.27, 33.87], [3.83, 4.49, 32.74], [0.7, 4.54, 31.55], [1.28, 0.04, 49.14], [-1.28, 4.48, 48.21], [-0.0, 2.26, 47.2], [-1.29, 4.47, 45.37], [-0.01, 2.25, 44.39], [1.27, 0.04, 43.41], [-0.01, 2.25, 41.56], [1.27, 0.04, 40.57], [-1.29, 4.47, 39.59], [1.27, 0.04, 37.74], [-1.31, 4.46, 36.75], [-0.01, 2.25, 35.73], [-1.3, 4.44, 33.88], [3.83, 0.02, 33.1], [1.6, 0.45, 31.58], [5.12, 2.26, 49.14], [6.4, 0.04, 48.21], [3.84, 4.48, 47.2], [6.39, 0.03, 45.37], [3.83, 4.47, 44.39], [5.11, 2.25, 43.41], [3.83, 4.47, 41.56], [5.11, 2.25, 40.57], [6.39, 0.04, 39.59], [5.11, 2.25, 37.74], [6.41, 0.03, 36.76], [3.83, 4.47, 35.84], [6.4, 0.04, 33.9], [-0.01, 2.24, 32.93], [5.36, 1.66, 31.52]], "largest_force_eV_per_A": 0.03}, "notes_on_the_results": {"warnings": ["Alone, the slab of GaP has states deep in its gap, as a face that isn't fully reconstructed does. Its bare levels, the dipole and the work may therefore be far from a real surface's, and so may the line-up where the crystals hardly bond.", "The joined cell has rearranged, moving an atom of Ga in GaP by 2.4 Å, and another search could end elsewhere.", "Alone, the slab of GaP has rearranged, moving an atom of Ga by 2.5 Å, much as in the joined cell. Its bare levels are that slab's, and the work is measured against it."]}, "run_times": ["structure search with the learned potential PET-MAD and D3 (109 atoms): 244 s on 16 vCPUs (Intel Xeon).", "r²SCAN+rVV10 potentials and edges of a bulk crystal in our DFT code, 2 runs (2 to 3 atoms): 3 to 4 s each on 16 vCPUs (AMD EPYC).", "HSE06 band edges of a bulk crystal in our DFT code, 2 runs (2 to 3 atoms): 6 to 8 s each on 16 vCPUs (AMD EPYC, Intel Xeon).", "r²SCAN+rVV10 relaxation of a slab in our DFT code, 5 runs (45 to 109 atoms): 45 to 1,619 s each on 16 vCPUs (Intel Xeon).", "r²SCAN+rVV10 single point of a slab in our DFT code, 5 runs (45 to 109 atoms): 33 to 382 s each on 16 vCPUs (AMD EPYC, Intel Xeon)."]}